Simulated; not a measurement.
{"material": "P-3m1 Ta₂C(01-11) on C2/m SrBi₂O₄(100)", "family": "metals on semiconductors and insulators", "design": {"substrate": "SrBi2O4", "film": "Ta2C", "fit": 1}, "method": "One abrupt interface between two stoichiometric slabs in vacuum, at 0 K, with the film strained to the substrate. Indices are on the axes of each space group's standard setting. Each crystal was relaxed beforehand in r²SCAN+rVV10 in VASP. The learned potential PET-MAD ranked its faces and endings, and with D3 chose the arrangement, and but for magnetic metals and some other magnets set the film's thinning and inner displacements and each slab's far face, which DFT holds as they are. r²SCAN+rVV10 in our DFT code (PAW, 480 eV, dipole correction) relaxed up to 6 Å on each side of the interface, and the same atoms of each slab alone, for up to three pairs of endings. The values are those of the pair with the highest work of separation less the cost of its two cuts, which is the potential's less what the bare slabs gain in DFT. Band edges are those of the unstrained bulk crystals in HSE06, plus any spin–orbit shift from r²SCAN in VASP, lined up by the atoms' potentials in each slab's middle, and followed to the interface along any field there.", "check_against_measurements": {"summary": "The barriers were compared with published measurements on 249 pairs, whatever face was measured and with a pair's two barriers related by its measured gap, and were 0.45 eV off for electrons and 0.53 for holes (root mean square), with the largest misses on wide gaps. Their differences between two substrates under one metal beat predicting none, though for electrons only narrowly without the gaps of over 5 eV, but those between two metals on one substrate didn't: they were 0.44 eV off against 0.38, though 70% of those measured at 0.2 eV or more had the right sign. The works were compared with those of 62 pairs, mostly from liquid drops on ceramics or glass and then raised by 28% (the median by which the solid metals' calculated surface energies exceed their liquids' measured surface tensions), and were 0.76 J/m² too high on average, most of all on nitrides, SiC and diamond, and their differences were worse than predicting none (1.04 against 0.54 J/m²). The dipole is unchecked. Where two metals' barriers were calculated to differ by 0.65 eV or more, the measured difference was typically a third of that, so a ranking of metals is the calculation's, and may not hold in real contacts. The 25 electron barriers that were calculated at 0.6 eV or less, with 1.5 eV or more for holes, were 0.5 eV too low on average. About a fifth of the library was added after this comparison: most of its magnets, ordered alloys and semimetals, every crystal of over 24 atoms, and those with Pr, Nd or a noble gas. Eleven electron barriers with those metals, seven of them Cr's, were then 0.77 eV off, or 0.43 without Cr on BN, which was 2.2 eV too low. Three more were stopped unfinished.", "properties": {"electron barrier": {"bar": "missed, with an error in a change of substrate of 0.63 eV, against a bar of 0.40 and 1.31 for predicting no change", "least_change_taken_as_resolved": "0.65 eV"}, "hole barrier": {"bar": "missed, with an error in a change of substrate of 0.80 eV, against a bar of 0.40 and 1.71 for predicting no change", "least_change_taken_as_resolved": "0.8 eV"}}, "failed": {"a barrier's change between two metals on one substrate": "an error of 0.44 eV, against a bar of 0.40 and 0.38 for predicting no change", "work of separation": "an error in a change of 1.04 J/m², against a bar of 0.45 and 0.54 for predicting no change"}}, "known_limit": "Against measurements of liquid metals on crystals with a gap, this method's works of separation did worse than predicting no change. They are those of ideal, clean faces, and can be many times the measured ones, above all on diamond, SiC and nitrides. Our DFT code often warns that a k-mesh, which is shifted off Γ, lacks the crystal's symmetry. For 107 bulk crystals with that warning, the HSE06 gaps were within 0.1 eV of VASP's. Its effect on the slabs is untested.", "warnings": ["Nothing tests how far the two crystals would react in time, or whether this interface could be grown. Other faces, endings or oxygen contents can give very different values."], "caution": "Some of these results are doubtful; see the notes after them.", "substrate": {"formula": "SrBi2O4", "space_group": "C2/m", "lattice_lengths_A": [19.207, 4.337, 6.036], "face": "(100)", "cells_in_the_ending": 1, "outer_planes_before_relaxing": "BiO₂, Bi at 0.4 Å, O at 1.9 Å, O at 2.5 Å", "on_the_relaxed_bare_face": "each element's outermost atom lies at a depth of 0.0 Å for Bi, 0.3 Å for O and 3.1 Å for Sr", "hse06_gap_eV": 3.53, "r2scan_rvv10_gap_without_spin_orbit_coupling_eV": 2.99, "spin_orbit_coupling_included": true, "bare_ionisation_energy_eV": 5.39, "bare_electron_affinity_eV": 1.85}, "film": {"formula": "Ta2C", "space_group": "P-3m1", "lattice_lengths_A": [3.103, 3.103, 4.935], "face": "(01-11)", "cells_in_the_ending": 1, "outer_planes_before_relaxing": "TaC, Ta at 0.4 Å, TaC at 2.5 Å, Ta at 2.7 Å", "on_the_relaxed_bare_face": "each element's outermost atom lies at a depth of 0.0 Å for C and 0.1 Å for Ta", "note": "The lattice lengths are the unstrained crystal's, and the bare levels the strained film's.", "bare_work_function_eV": 4.54}, "fit": "6 cells of Ta₂C(01-11) on 4 of SrBi₂O₄(100), with [10-1-1] along [011], in 104.7 Å² and 202 atoms; the film is strained by +1.9% and −1.8% in the plane and +0.0% along its normal", "values": {"electron_barrier_eV": 0.18, "hole_barrier_eV": 3.35, "work_of_separation_J_per_m2": 1.39, "shortest_distance_across_A": 1.92, "interface_dipole_eV": 2.51}, "standard_errors": {}, "definitions": {"electron_barrier_eV": "The substrate's conduction edge less the Fermi level.", "hole_barrier_eV": "The Fermi level less the substrate's valence edge.", "work_of_separation_J_per_m2": "The energy to part the interface into two relaxed slabs, with the film still strained.", "shortest_distance_across_A": "The shortest distance between an atom of the substrate and one of the film.", "interface_dipole_eV": "How far joining raises the film's levels against the substrate's, from where a common vacuum level puts them."}, "search": ["the learned potential PET-MAD, with D3's dispersion, relaxed 32 placings, and has a work of separation of 1.54 J/m² for this one", "SrBi₂O₄ ends, before relaxing and in one cell of its face, in BiO₂, Bi at 0.4 Å, O at 1.9 Å, O at 2.5 Å", "Ta₂C ends, before relaxing and in one cell of its face, in TaC, Ta at 0.4 Å, TaC at 2.5 Å, Ta at 2.7 Å"], "other_endings": [], "bonding": "shortest distance across 1.92 Å (Ta–O, the film's atom first); contacts within 1.17 times their covalent radii and 0.7 Å of both atoms' shortest: Ta–O 5.7 per nm² at 1.92–2.13 Å, Ta–Bi 5.7 per nm² at 2.90–3.47 Å", "structure": {"cell_A": [[4.337, 6.036, 0.0], [-13.012, 6.036, 0.0], [0.0, 0.0, 43.2]], "symbols": "Bi O O Bi O O Sr Sr O O Bi O O Bi Bi O O Bi O O Sr Sr O O Bi O O Bi Bi O O Bi O O Sr Sr O O Bi O O Bi Bi O O Bi O O Sr Sr O O Bi O O Bi Bi O O Bi O O Sr Sr O O Bi O O Bi Bi O O Bi O O Sr Sr O O Bi O O Bi Bi O O Bi O O Sr Sr O O Bi O O Bi Bi O O Bi O O Sr Sr O O Bi O O Bi Ta C Ta Ta C Ta Ta C Ta Ta C Ta Ta C Ta Ta C Ta Ta C Ta Ta C Ta Ta C Ta Ta C Ta Ta C Ta Ta C Ta Ta C Ta Ta C Ta Ta C Ta Ta C Ta Ta C Ta Ta C Ta Ta C Ta Ta C Ta Ta C Ta Ta C Ta Ta C Ta Ta C Ta Ta C Ta Ta C Ta Ta C Ta Ta C Ta Ta C Ta Ta C Ta", "substrate_atoms": 112, "positions_from_the_learned_potential_A": [[-6.51, 9.14, 7.28], [-8.67, 9.77, 7.58], [-10.84, 5.21, 7.63], [-8.68, 11.93, 7.71], [-6.5, 8.42, 9.18], [-8.67, 5.84, 9.72], [-8.67, 9.46, 10.34], [-6.5, 6.59, 10.86], [-6.51, 10.22, 11.49], [-8.67, 7.63, 12.03], [-6.51, 10.15, 13.51], [-8.67, 10.83, 13.65], [-6.51, 6.28, 13.66], [-4.34, 6.93, 13.95], [-8.67, 9.82, 16.83], [-6.51, 10.47, 17.12], [-8.67, 11.95, 17.13], [-6.51, 6.6, 17.27], [-4.34, 9.12, 18.75], [-6.49, 6.55, 19.32], [-6.6, 10.14, 19.77], [-8.69, 7.16, 20.34], [-8.72, 10.97, 20.95], [-7.09, 8.49, 21.97], [-8.45, 4.0, 22.76], [-8.7, 10.02, 25.4], [-8.7, 5.79, 24.26], [-6.63, 7.21, 23.64], [-6.51, 3.1, 7.28], [-4.33, 9.77, 7.58], [-6.5, 5.21, 7.63], [-8.68, 5.89, 7.71], [-2.17, 8.42, 9.18], [-4.34, 5.84, 9.72], [-4.34, 9.46, 10.34], [-2.17, 6.59, 10.86], [-6.51, 4.19, 11.49], [-4.34, 7.63, 12.03], [-6.51, 4.11, 13.51], [-8.67, 4.8, 13.65], [-2.17, 6.28, 13.66], [-0.0, 6.93, 13.95], [-4.34, 9.82, 16.83], [-6.51, 4.43, 17.12], [-8.67, 5.92, 17.13], [-2.17, 6.6, 17.27], [-4.34, 3.08, 18.75], [-2.11, 6.54, 19.33], [-6.46, 4.11, 19.77], [-4.27, 7.18, 20.36], [-9.1, 4.91, 21.08], [-2.63, 8.79, 21.74], [-4.71, 4.55, 22.94], [-6.77, 5.4, 22.51], [-4.59, 6.77, 23.0], [-2.28, 7.22, 23.49], [2.17, 3.1, 7.28], [0.0, 3.73, 7.58], [2.17, 5.21, 7.63], [-0.0, 5.89, 7.71], [-10.84, 8.42, 9.18], [-8.67, 11.88, 9.72], [0.0, 3.43, 10.34], [-10.84, 6.59, 10.86], [2.17, 4.19, 11.49], [0.0, 1.6, 12.03], [2.17, 4.11, 13.51], [0.0, 4.8, 13.65], [-10.84, 6.28, 13.66], [-8.67, 6.93, 13.95], [0.0, 3.79, 16.83], [2.17, 4.43, 17.12], [0.0, 5.92, 17.13], [-10.84, 6.6, 17.27], [-8.67, 9.12, 18.75], [-10.89, 6.59, 19.31], [2.18, 4.06, 19.83], [-0.09, 1.23, 20.43], [0.25, 4.84, 21.27], [-10.14, 8.61, 22.0], [-8.67, 10.01, 22.73], [2.5, 5.48, 23.96], [0.14, 1.75, 22.93], [-10.9, 7.17, 23.61], [-2.17, 3.1, 7.28], [-4.33, 3.73, 7.58], [-2.17, 5.21, 7.63], [-4.34, 5.89, 7.71], [-2.17, 2.38, 9.18], [0.0, 5.84, 9.72], [-4.34, 3.43, 10.34], [2.17, 6.59, 10.86], [-2.17, 4.19, 11.49], [0.0, 7.63, 12.03], [-2.17, 4.11, 13.51], [-4.34, 4.8, 13.65], [2.17, 6.28, 13.66], [-0.0, 0.89, 13.95], [-4.34, 3.79, 16.83], [-2.17, 4.43, 17.12], [-4.34, 5.92, 17.13], [2.17, 6.6, 17.27], [-0.0, 3.08, 18.75], [2.15, 6.48, 19.29], [-2.09, 4.11, 19.89], [0.11, 7.25, 20.49], [-4.23, 4.76, 20.99], [-2.19, 2.32, 21.56], [0.37, 4.93, 23.32], [-2.71, 4.96, 24.17], [0.23, 7.03, 23.2], [-1.93, 1.84, 23.54], [-5.86, 6.31, 35.87], [-9.87, 5.15, 35.92], [-8.8, 7.0, 35.62], [-10.01, 5.1, 33.6], [-8.9, 6.97, 33.5], [-7.06, 5.82, 33.32], [-9.12, 6.92, 31.31], [-7.28, 5.78, 31.13], [-6.16, 7.66, 30.94], [-7.5, 5.74, 28.95], [-6.36, 7.62, 28.77], [-10.3, 6.49, 28.63], [-6.48, 7.58, 26.67], [-5.43, 9.46, 26.31], [-8.74, 5.32, 26.09], [-5.14, 3.29, 35.87], [-4.81, 8.16, 35.92], [-8.07, 3.98, 35.62], [-4.95, 8.11, 33.6], [-8.18, 3.95, 33.5], [-1.99, 8.84, 33.32], [-8.4, 3.9, 31.31], [-2.22, 8.8, 31.13], [-5.43, 4.64, 30.94], [-2.45, 8.75, 28.93], [-5.65, 4.6, 28.75], [-5.25, 9.51, 28.62], [-5.8, 4.56, 26.66], [-4.71, 6.43, 26.34], [-3.65, 8.32, 26.27], [0.64, 3.29, 35.87], [-3.37, 2.13, 35.92], [-2.29, 3.98, 35.62], [-3.51, 2.08, 33.6], [-2.39, 3.95, 33.5], [-0.55, 2.8, 33.32], [-2.62, 3.9, 31.31], [-0.77, 2.76, 31.13], [0.35, 4.64, 30.94], [-1.01, 2.7, 28.97], [0.12, 4.59, 28.77], [-3.81, 3.47, 28.63], [-0.07, 4.56, 26.69], [0.99, 6.43, 26.38], [-2.23, 2.23, 26.43], [-0.08, 6.31, 35.87], [-4.09, 5.15, 35.92], [-3.01, 7.0, 35.62], [-4.23, 5.1, 33.6], [-3.12, 6.97, 33.5], [-1.27, 5.82, 33.32], [-3.34, 6.92, 31.31], [-1.5, 5.78, 31.13], [-0.37, 7.66, 30.94], [-1.73, 5.73, 28.95], [-0.6, 7.61, 28.75], [-4.51, 6.48, 28.61], [-0.77, 7.59, 26.63], [-4.02, 3.39, 26.37], [-2.96, 5.23, 26.05], [-11.65, 6.31, 35.87], [1.69, 5.15, 35.92], [-1.57, 0.97, 35.62], [1.55, 5.1, 33.6], [-1.67, 0.93, 33.5], [-8.5, 11.86, 33.32], [-1.89, 0.88, 31.31], [-8.72, 11.82, 31.13], [1.07, 1.62, 30.94], [4.06, 5.72, 28.92], [0.85, 1.58, 28.76], [1.25, 6.47, 28.63], [0.66, 1.55, 26.65], [1.69, 3.42, 26.36], [2.74, 5.26, 26.01], [-6.59, 9.33, 35.87], [-10.6, 8.16, 35.92], [-9.52, 10.02, 35.62], [-10.74, 8.11, 33.6], [-9.62, 9.99, 33.5], [-7.78, 8.84, 33.32], [-9.85, 9.94, 31.31], [-8.0, 8.8, 31.13], [-6.88, 10.68, 30.94], [-8.23, 8.75, 28.94], [-7.09, 10.64, 28.77], [1.97, 3.48, 28.61], [-7.24, 10.61, 26.63], [-10.53, 6.44, 26.41], [-9.51, 8.37, 26.29]], "relaxed_positions_A": [[-6.51, 9.14, 7.28], [-8.67, 9.77, 7.58], [-10.84, 5.21, 7.63], [-8.68, 11.93, 7.71], [-6.5, 8.42, 9.18], [-8.67, 5.84, 9.72], [-8.67, 9.46, 10.34], [-6.5, 6.59, 10.86], [-6.51, 10.22, 11.49], [-8.67, 7.63, 12.03], [-6.51, 10.15, 13.51], [-8.67, 10.83, 13.65], [-6.51, 6.28, 13.66], [-4.34, 6.93, 13.95], [-8.67, 9.82, 16.83], [-6.51, 10.47, 17.12], [-8.67, 11.95, 17.13], [-6.51, 6.6, 17.27], [-4.34, 9.12, 18.75], [-6.47, 6.59, 19.29], [-6.62, 10.13, 19.82], [-8.69, 7.13, 20.34], [-8.73, 10.99, 20.97], [-7.14, 8.48, 21.92], [-8.37, 3.98, 22.72], [-8.7, 10.11, 25.37], [-8.69, 5.81, 24.13], [-6.67, 7.17, 23.65], [-6.51, 3.1, 7.28], [-4.33, 9.77, 7.58], [-6.5, 5.21, 7.63], [-8.68, 5.89, 7.71], [-2.17, 8.42, 9.18], [-4.34, 5.84, 9.72], [-4.34, 9.46, 10.34], [-2.17, 6.59, 10.86], [-6.51, 4.19, 11.49], [-4.34, 7.63, 12.03], [-6.51, 4.11, 13.51], [-8.67, 4.8, 13.65], [-2.17, 6.28, 13.66], [0.0, 6.93, 13.95], [-4.34, 9.82, 16.83], [-6.51, 4.43, 17.12], [-8.67, 5.92, 17.13], [-2.17, 6.6, 17.27], [-4.34, 3.08, 18.75], [-2.11, 6.51, 19.3], [-6.45, 4.16, 19.81], [-4.23, 7.2, 20.41], [-9.02, 4.85, 21.01], [-2.55, 8.73, 21.63], [-4.64, 4.62, 22.96], [-6.72, 5.36, 22.44], [-4.62, 6.8, 22.98], [-2.25, 7.42, 23.77], [2.17, 3.1, 7.28], [0.0, 3.73, 7.58], [2.17, 5.21, 7.63], [-0.0, 5.89, 7.71], [-10.84, 8.42, 9.18], [-8.67, 11.88, 9.72], [0.0, 3.43, 10.34], [-10.84, 6.59, 10.86], [2.17, 4.19, 11.49], [0.0, 1.6, 12.03], [2.17, 4.11, 13.51], [0.0, 4.8, 13.65], [-10.84, 6.28, 13.66], [-8.67, 6.93, 13.95], [0.0, 3.79, 16.83], [2.17, 4.43, 17.12], [0.0, 5.92, 17.13], [-10.84, 6.6, 17.27], [-8.67, 9.12, 18.75], [-10.9, 6.57, 19.29], [2.17, 4.1, 19.87], [-0.08, 1.25, 20.52], [0.21, 4.85, 21.31], [-10.15, 8.56, 21.85], [-8.7, 9.92, 22.72], [2.46, 5.56, 23.92], [0.18, 2.01, 22.99], [-10.85, 7.23, 23.61], [-2.17, 3.1, 7.28], [-4.33, 3.73, 7.58], [-2.17, 5.21, 7.63], [-4.34, 5.89, 7.71], [-2.17, 2.38, 9.18], [0.0, 5.84, 9.72], [-4.34, 3.43, 10.34], [2.17, 6.59, 10.86], [-2.17, 4.19, 11.49], [0.0, 7.63, 12.03], [-2.17, 4.11, 13.51], [-4.34, 4.8, 13.65], [2.17, 6.28, 13.66], [0.0, 0.89, 13.95], [-4.34, 3.79, 16.83], [-2.17, 4.43, 17.12], [-4.34, 5.92, 17.13], [2.17, 6.6, 17.27], [0.0, 3.08, 18.75], [2.14, 6.53, 19.28], [-2.08, 4.07, 19.94], [0.05, 7.28, 20.59], [-4.16, 4.78, 20.99], [-2.21, 2.21, 21.63], [0.33, 4.9, 23.37], [-2.64, 5.23, 24.12], [-0.19, 6.98, 23.2], [-1.81, 1.87, 23.65], [-5.87, 6.41, 35.89], [-9.88, 5.25, 35.94], [-8.8, 7.1, 35.64], [-10.02, 5.19, 33.62], [-8.91, 7.07, 33.52], [-7.06, 5.92, 33.34], [-9.13, 7.02, 31.33], [-7.29, 5.88, 31.15], [-6.17, 7.76, 30.96], [-7.52, 5.83, 28.97], [-6.37, 7.72, 28.8], [-10.3, 6.59, 28.63], [-6.53, 7.64, 26.69], [-5.46, 9.57, 26.34], [-8.74, 5.45, 26.02], [-5.15, 3.39, 35.89], [-4.82, 8.26, 35.94], [-8.08, 4.08, 35.64], [-4.96, 8.21, 33.62], [-8.19, 4.05, 33.52], [-2.0, 8.94, 33.34], [-8.41, 4.0, 31.33], [-2.23, 8.9, 31.15], [-5.44, 4.74, 30.96], [-2.46, 8.85, 28.97], [-5.66, 4.69, 28.78], [-5.25, 9.62, 28.62], [-5.84, 4.65, 26.65], [-4.72, 6.52, 26.34], [-3.64, 8.4, 26.39], [0.64, 3.39, 35.89], [-3.38, 2.23, 35.94], [-2.3, 4.08, 35.64], [-3.52, 2.18, 33.62], [-2.4, 4.05, 33.52], [-0.56, 2.9, 33.34], [-2.63, 4.0, 31.33], [-0.78, 2.86, 31.15], [0.34, 4.74, 30.96], [-1.02, 2.8, 29.01], [0.11, 4.68, 28.81], [-3.81, 3.57, 28.64], [-0.1, 4.64, 26.71], [0.96, 6.51, 26.37], [-2.23, 2.31, 26.48], [-0.09, 6.41, 35.89], [-4.1, 5.25, 35.94], [-3.02, 7.1, 35.64], [-4.24, 5.19, 33.62], [-3.12, 7.07, 33.52], [-1.28, 5.92, 33.34], [-3.35, 7.02, 31.33], [-1.5, 5.88, 31.15], [-0.38, 7.76, 30.96], [-1.76, 5.83, 28.97], [-0.6, 7.71, 28.8], [-4.53, 6.56, 28.62], [-0.78, 7.68, 26.67], [-4.04, 3.48, 26.36], [-2.93, 5.3, 26.06], [-11.65, 6.41, 35.89], [1.68, 5.25, 35.94], [-1.57, 1.07, 35.64], [1.54, 5.19, 33.62], [-1.68, 1.03, 33.52], [-8.51, 11.96, 33.34], [-1.9, 0.98, 31.33], [-8.73, 11.92, 31.15], [1.06, 1.72, 30.96], [4.04, 5.82, 28.94], [0.86, 1.68, 28.79], [1.25, 6.56, 28.64], [0.64, 1.65, 26.7], [1.67, 3.51, 26.38], [2.75, 5.36, 26.02], [-6.59, 9.43, 35.89], [-10.61, 8.26, 35.94], [-9.53, 10.12, 35.64], [-10.75, 8.21, 33.62], [-9.63, 10.08, 33.52], [-7.79, 8.94, 33.34], [-9.86, 10.04, 31.33], [-8.01, 8.9, 31.15], [-6.89, 10.78, 30.96], [-8.24, 8.85, 28.96], [-7.09, 10.74, 28.78], [1.98, 3.59, 28.62], [-7.28, 10.7, 26.64], [-10.56, 6.51, 26.39], [-9.5, 8.45, 26.3]], "largest_force_eV_per_A": 0.078}, "notes_on_the_results": {"warnings": ["The joined cell has rearranged, moving an atom of O in SrBi₂O₄ by 3.4 Å, and another search could end elsewhere.", "The crystals have begun to react or mix, and the values include that. These atoms have lost at least half of their shortest bonds to their own crystal, and are bonded to the other: 1 O of SrBi₂O₄ (from Bi to Ta)."]}, "run_times": ["structure search with the learned potential PET-MAD and D3 (202 atoms): 679 s on 16 vCPUs (AMD EPYC).", "r²SCAN+rVV10 potentials and edges of a bulk crystal in our DFT code (14 atoms): 9 s on 16 vCPUs (AMD EPYC).", "HSE06 band edges of a bulk crystal in our DFT code (14 atoms): 13 s on 16 vCPUs (AMD EPYC).", "r²SCAN+rVV10 relaxation of a slab in our DFT code, 3 runs (90 to 202 atoms): 82 to 1,129 s each on 16 vCPUs (Intel Xeon).", "r²SCAN+rVV10 single point of a slab in our DFT code (202 atoms): 244 s on 60 vCPUs (AMD EPYC).", "r²SCAN+rVV10 single point of a slab in our DFT code, 2 runs (90 to 112 atoms): 74 to 154 s each on 16 vCPUs (Intel Xeon)."]}